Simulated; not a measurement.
{"formula": "Ba6Au5Ge", "space_group": "Cmmm", "property": "plasma frequency and Fermi velocity", "method": {"name": "r²SCAN", "program": "The DFT code and BoltzTraP2 26.3.1", "known_error": "In our tests on 28 metals, its plasma frequencies missed the measured ones by 13% in the median and were mostly too high, most of all in the magnets Fe and FeSn, at 1.7 and 2.6 times the measured."}, "notes": ["BoltzTraP2 interpolated the bands from 1672 irreducible k-points. The sums over the Fermi surface are at 300 K, without spin–orbit coupling. The plasma frequency is Drude's, unscreened. All electrons are taken to have one mean free path λ, which isn't calculated. Correlations that make electrons heavier are left out."], "structure": {"cell": {"a": 5.639, "b": 16.917, "c": 8.067}, "sites": [["Ba", "4k", 0, 0, 0.2521], ["Ba", "8n", 0, 0.3352, 0.2528], ["Au", "2b", 0.5, 0, 0], ["Au", "4i", 0, 0.1666, 0], ["Au", "4j", 0, 0.1688, 0.5], ["Ge", "2c", 0.5, 0, 0.5]], "relaxed_in": "r²SCAN", "starting_structure": "a guess, made by putting other elements into another crystal's structure, and relaxing or resizing it with learned potentials"}, "values": {"plasma_frequency_eV": 2.54, "rms_fermi_velocity_1e5_m_per_s": 3.15, "resistivity_times_mean_free_path_1e-16_ohm_m2": 26.1, "lowest_plasma_frequency_eV": 2.13, "highest_plasma_frequency_eV": 2.79, "resistivity_times_mean_free_path_along_best_axis_1e-16_ohm_m2": 21.8, "resistivity_times_mean_free_path_along_worst_axis_1e-16_ohm_m2": 34.2}, "ground_state": {"method": "r²SCAN", "program": "dft", "energy_above_hull_meV_per_atom": 42, "magnetic_order": "none"}, "notes_on_the_results": {"notes": ["The plasma frequency is 2.79 eV along a, 2.66 along c and 2.13 along b, with a root mean square of 2.54. On their own k-mesh, these sums have 0.80 states per eV and atom at the Fermi level.", "The resistivity times λ is 21.8 × 10⁻¹⁶ Ω m² along a, 25.0 along c and 34.2 along b, with a harmonic mean of 26.1."]}, "run_times": {"this_property": ["r²SCAN single point with band energies, 10 runs (12 atoms, 144 k-points): from 13 s (bands at 45 k-points) to 49 s (bands at 836 k-points) on 16 vCPUs, summing to 5.2 min.", "BoltzTraP2, band interpolation and Boltzmann transport, 5 runs (12 atoms): from 3 s (5 bands, 45 irreducible k-points) to 18 s (6 bands, 1,672 irreducible k-points) on 4 vCPUs (AMD EPYC), summing to 33 s.", "Together these used 86 vCPU-minutes."]}}